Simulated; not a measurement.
{"property": "nucleation of a metal on a surface: a small cluster, flat against heaped", "metal": "Zn", "atoms": 4, "substrate": "bare α-Al₂O₃(0001)", "series": ["Zn clusters on bare α-Al₂O₃(0001), by the number of atoms", "Clusters of 4 atoms on bare α-Al₂O₃(0001), by the metal", "Clusters of 4 Zn atoms, by the substrate"], "slab": "The slab was cut from the bulk crystal, with 4 Al–O₃–Al layers, of which the lowest is held. Its back is bare and relaxed. Its cell has 140 atoms.", "method": "Plane-wave PAW DFT, with a dipole correction, a 2×2 k-mesh and 0.03 eV of Gaussian smearing, from which the energies are extrapolated to none. r²SCAN+rVV10 (cutoff 570 eV) chose the structures. PBEsol (510 eV) and rev-vdW-DF2 (510 eV) relaxed those again wherever they give a value, with no wider search. All are on r²SCAN+rVV10's lattice. HSE06+D3(BJ) (510 eV) gives single points on r²SCAN+rVV10's structures. In the DFT code each final energy had a search for lower electronic states with collinear spins, which doesn't try every magnetic order. There is no spin–orbit, zero-point or thermal term, and no vibrations were calculated. The free atom is in each method's lowest state, which needn't be the real atom's.", "search": "The learned potentials PET-MAD-S v1.6.0 and PET-OMat-S v1.0.0 (with D3) and a third one relaxed 470 random, grown and altered starts, and any that split or came within 4.3 Å of its periodic image was dropped. r²SCAN+rVV10 at 450 eV on a 1×1 k-mesh shifted off Γ began to relax 22 of their low structures, and went on with 7, of which 3 had the full settings. A potential also chose some of the relaxations' steps, but every structure here ends on DFT's own forces (at most 0.06 eV/Å, or 0.08 in the other relaxed methods).", "definitions": "A cluster is heaped if an atom sits on top of others, or stands over 1.2 Å above one and clearly further from the slab, so an upright one counts. Any other is called flat, and can be tilted, puckered or even three-dimensional. Either may be a saddle. One under which a bond of the slab has parted counts apart, as reacted. Reactions, alloying and defects weren't searched for. But for their difference, the energies are of the lower of flat and heaped, and a positive binding is a gain.", "known_errors": "This method missed our own marks against measurements. In r²SCAN+rVV10, dimers' binding on metals had a median error of 47% (0.09 eV; always guessing the measured median gives 34%), too strong in 6 of 14, with the right sign in 10 of 11 changes over 0.1 eV. Lone atoms' binding, nearly all on metals, had a median error of 26% (0.53 eV; always guessing the measured median gives 15%), too strong in 21 of 26, with the right sign in 48 of 62 changes over 0.1 eV. Whether the flat cluster of six is the lower gave the observed wetting in 50 of 59 pairs, and wrongly said 'wets' in 9 and 'does not wet' in 0, while guessing that metals alone are wetted gets 50. No nitride, silica or passivated face was among these. A search of twice the effort from another seed, on 25 random pairs of this sort, ended over 0.1 eV lower for 8 of 129 structures and as much higher for 1 (by at most 1.2 eV, or 11% of that one's binding against free atoms). It found 6 forms that the first hadn't, and missed 3. With a denser mesh (and a metal one layer thicker) or a wider sheet, the binding per atom of 12 clusters of four against free atoms moved by at most 0.09 eV (2%). Heaped less flat moved by at most 0.11 eV (10% of its mean size), but for one case whose new search missed the lowest heap, by 2.0 eV.", "doubts": ["Some of these results are doubtful; see the notes after them."], "note": "Its flat form's atoms differ in height by 1.2 Å, so that form isn't a level layer.", "energies_eV": {"heaped less flat, for the whole cluster (positive if flat is lower)": {"r²SCAN+rVV10": -0.07, "PBEsol": -0.16, "rev-vdW-DF2": -0.23, "HSE06+D3(BJ)": -0.16}, "binding per atom, against lone adatoms": {"r²SCAN+rVV10": 0.48, "PBEsol": 0.46, "rev-vdW-DF2": 0.19, "HSE06+D3(BJ)": 0.41}, "binding of the last atom, against a lone adatom": {"r²SCAN+rVV10": 0.8, "PBEsol": 0.86, "rev-vdW-DF2": 0.43}, "energy per atom over the bulk metal": {"r²SCAN+rVV10": 0.83, "PBEsol": 0.83, "rev-vdW-DF2": 0.61}, "binding per atom, against free atoms": {"r²SCAN+rVV10": 0.86, "PBEsol": 0.75, "rev-vdW-DF2": 0.5, "HSE06+D3(BJ)": 0.78}, "binding against two clusters, of 2 and 2 atoms": {"r²SCAN+rVV10": 0.83, "PBEsol": 0.94, "rev-vdW-DF2": 0.58, "HSE06+D3(BJ)": 0.78}}, "agreement_on_the_sign": {"heaped less flat, for the whole cluster (positive if flat is lower)": "all 4 methods agree", "binding per atom, against lone adatoms": "all 4 methods agree"}, "structures_in_r²SCAN+rVV10": {"surface_cell_ang": [[12.58, 0.0], [-6.29, 10.89]], "flat": {"shape": "planar", "raised_atoms": 0, "distances_between_neighbours_ang": [2.44, 2.46, 2.57, 2.6, 2.7], "each_atom's_nearest_in_the_slab_ang": ["Al 2.58, O 2.93", "O 2.13, O 2.16, O 2.37", "O 2.10", "Al 2.43, O 2.74"], "heights_over_the_clean_slab's_highest_atom_but_H_ang": [2.66, 1.45, 1.91, 2.53], "largest_move_of_a_slab_atom_but_H_ang": 0.74, "bader_charge_e": 0.19, "atoms'_Hirshfeld_moments_muB": [0.0, 0.0, 0.0, 0.0], "moment_of_the_cell_muB": 0.0, "highest_filled_and_lowest_empty_level_on_the_mesh_from_the_vacuum_eV": [-4.19, -2.93], "binding_within_the_cluster_lifted_off_and_frozen_eV": 0.47, "binding_of_that_frozen_cluster_to_the_slab_eV": 2.89, "distance_to_its_periodic_image_ang": 8.7, "atoms_from_its_middle_ang": ["Zn 0.52 0.90 0.53", "Zn -1.55 1.49 -0.69", "Zn -0.74 -1.05 -0.23", "Zn 1.77 -1.34 0.39"], "nearest_slab_atoms_ang": ["O -0.75 -1.61 -2.25", "O -2.53 0.55 -2.32", "O -1.64 2.93 -2.29", "O 0.05 0.98 -2.37", "Al 2.26 -2.64 -1.60", "Al 1.33 1.98 -1.66", "O 1.95 -1.05 -2.33", "Al -1.34 1.51 -3.52", "Al -2.33 -1.12 -2.88", "Al 0.47 -0.59 -3.16", "Al -3.19 3.62 -2.71"]}, "heaped": {"shape": "three-dimensional", "raised_atoms": 1, "distances_between_neighbours_ang": [2.41, 2.43, 2.65, 2.68, 3.21], "each_atom's_nearest_in_the_slab_ang": ["O 2.05, O 2.13, O 2.16", "O 3.58", "Al 2.52", "Al 2.57"], "heights_over_the_clean_slab's_highest_atom_but_H_ang": [1.34, 3.14, 2.7, 2.81], "largest_move_of_a_slab_atom_but_H_ang": 0.6, "bader_charge_e": 0.17, "atoms'_Hirshfeld_moments_muB": [0.0, 0.0, 0.0, 0.0], "moment_of_the_cell_muB": 0.0, "highest_filled_and_lowest_empty_level_on_the_mesh_from_the_vacuum_eV": [-4.33, -2.79], "binding_within_the_cluster_lifted_off_and_frozen_eV": 0.68, "binding_of_that_frozen_cluster_to_the_slab_eV": 2.74, "distance_to_its_periodic_image_ang": 8.7, "atoms_from_its_middle_ang": ["Zn -1.61 1.20 -1.16", "Zn -0.87 -0.27 0.64", "Zn 1.25 -1.80 0.20", "Zn 1.23 0.88 0.31"], "nearest_slab_atoms_ang": ["O -2.71 0.36 -2.67", "O -1.82 2.73 -2.62", "O -0.15 0.81 -2.70", "Al 2.00 -2.80 -1.98", "Al 1.16 1.82 -2.08", "Al -1.53 1.32 -3.92", "O 1.76 -1.20 -2.67", "Al -2.50 -1.33 -3.09", "O 2.67 1.25 -2.68"]}}, "states_in_HSE06+D3(BJ)": {"flat": {"moment_of_the_cell_muB": 0.0, "highest_filled_and_lowest_empty_level_on_the_mesh_from_the_vacuum_eV": [-4.23, -2.61]}, "heaped": {"moment_of_the_cell_muB": 0.0, "highest_filled_and_lowest_empty_level_on_the_mesh_from_the_vacuum_eV": [-4.37, -2.48]}, "clean slab": {"band_edges_from_the_vacuum_on_a_3x3_mesh_through_Gamma_eV": [-7.36, -1.19]}, "D3's_part_of_heaped_less_flat_which_can_jump_with_coordination_eV": 0.16}, "lone_adatom": {"binding_against_the_free_atom_eV": {"r²SCAN+rVV10": 0.38, "PBEsol": 0.29, "rev-vdW-DF2": 0.31, "HSE06+D3(BJ)": 0.37}, "in_r²SCAN+rVV10": {"each_atom's_nearest_in_the_slab_ang": ["Al 2.66, O 2.73, O 2.78"], "heights_over_the_clean_slab's_highest_atom_but_H_ang": [2.24], "largest_move_of_a_slab_atom_but_H_ang": 0.23, "bader_charge_e": 0.04, "atoms'_Hirshfeld_moments_muB": [0.0], "moment_of_the_cell_muB": 0.0, "highest_filled_and_lowest_empty_level_on_the_mesh_from_the_vacuum_eV": [-5.87, -2.45]}}, "free_atom's_unpaired_electrons": {"r²SCAN+rVV10": 0.0, "PBEsol": 0.0, "rev-vdW-DF2": 0.0, "HSE06+D3(BJ)": 0.0}, "bulk_metal_cohesive_energy_eV": {"r²SCAN+rVV10": 1.69, "PBEsol": 1.58, "rev-vdW-DF2": 1.1}, "clean_slab_in_r²SCAN+rVV10": {"band_edges_from_the_vacuum_on_a_3x3_mesh_through_Gamma_eV": [-6.64, -1.28]}, "other_runs": "Those of the lone adatom, the clean slab and the other references are in this pair's record of two atoms, and each smaller cluster's in its own.", "notes_on_the_results": {"doubts": ["The program questioned the state or energy of the lone adatom in HSE06+D3(BJ) (dispersion_reference_change)."]}, "run_times": ["relaxations with a learned potential, and not DFT, 5 runs (144 atoms): 2 to 20 s each on one shared H100.", "search for a cluster's structures on the learned potential PET-MAD-S v1.6.0 (144 atoms): 854 s on 8 vCPUs (Intel Xeon).", "search for a cluster's structures on the learned potential PET-OMat-S v1.0.0 (144 atoms): 757 s on 8 vCPUs (AMD EPYC).", "r²SCAN+rVV10 points of a first look at a cluster, in the DFT code, 7 runs (144 atoms): 99 to 225 s each on 8 vCPUs (AMD EPYC, AMD EPYC 9755, Intel Xeon).", "r²SCAN+rVV10 points of a first look at a cluster (first steps chosen on PET-MAD-S v1.6.0, corrected to them), in the DFT code, 9 runs (144 atoms): 111 to 548 s each on 8 vCPUs (AMD EPYC, AMD EPYC 9755, Intel Xeon).", "r²SCAN+rVV10 points of a first look at a cluster (first steps chosen on PET-OMat-S v1.0.0, corrected to them), in the DFT code, 6 runs (144 atoms): 126 to 423 s each on 8 vCPUs (AMD EPYC, Intel Xeon).", "r²SCAN+rVV10 points that relax a cluster (first steps chosen on PET-MAD-S v1.6.0, corrected to them), in the DFT code, 2 runs (144 atoms): 98 to 1,178 s each on 8 vCPUs (AMD EPYC 9755, Intel Xeon).", "r²SCAN+rVV10 points that relax a cluster (first steps chosen on PET-OMat-S v1.0.0, corrected to them), in the DFT code, 4 runs (144 atoms): 35 to 261 s each on 8 vCPUs (AMD EPYC, AMD EPYC 9755).", "r²SCAN+rVV10 points that relax a cluster, in the DFT code (144 atoms): 91 s on 8 vCPUs (AMD EPYC 9755).", "r²SCAN+rVV10 points that relax a cluster, with the search for lower states (first steps chosen on PET-MAD-S v1.6.0, corrected to them), in the DFT code (144 atoms): 250 s on 16 vCPUs (AMD EPYC).", "r²SCAN+rVV10 points that relax a cluster, with the search for lower states (first steps chosen on PET-OMat-S v1.0.0, corrected to them), in the DFT code, 2 runs (144 atoms): 343 to 497 s each on 16 vCPUs (AMD EPYC, Intel Xeon).", "PBEsol points that relax a cluster, with the search for lower states (first steps chosen on PET-MAD-S v1.6.0, corrected to them), in the DFT code (144 atoms): 179 s on 16 vCPUs (Intel Xeon).", "rev-vdW-DF2 points that relax a cluster, with the search for lower states (first steps chosen on PET-MAD-S v1.6.0, corrected to them), in the DFT code (144 atoms): 286 s on 16 vCPUs (Intel Xeon 6975P-C).", "HSE06+D3(BJ) single point of a cluster on its slab, with the search for lower states, in the DFT code, 2 runs (144 atoms): 961 to 2,088 s each on 32 vCPUs (AMD EPYC, AMD EPYC 9755).", "r²SCAN+rVV10 single points of a cluster lifted off its slab, with the search for lower states, in the DFT code, 2 runs (4 atoms): 123 to 244 s each on 8 vCPUs (AMD EPYC 9755, Intel Xeon).", "PBEsol points that relax a cluster, with the search for lower states (first steps chosen on PET-OMat-S v1.0.0, corrected to them), in the DFT code (144 atoms): 248 s on 16 vCPUs (Intel Xeon).", "rev-vdW-DF2 points that relax a cluster, with the search for lower states (first steps chosen on PET-OMat-S v1.0.0, corrected to them), in the DFT code (144 atoms): 311 s on 16 vCPUs (Intel Xeon)."]}